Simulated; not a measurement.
{"formula": "VSe3", "space_group": "P2_1/m", "property": "Bader charges", "method": {"name": "r²SCAN+rVV10, with Bader's analysis of the density", "program": "our DFT code", "known_error": "In our tests on over 100 crystals, our DFT code's and VASP's mean charges of an element differed by 0.01 e in the median, and by about 0.3 e at most, in perchlorates, where our DFT code's match a calculation with all the electrons."}, "notes": ["Sites are numbered by element in the order of the structure's list, and are given only where an element's atoms differ by 0.05 e or more.", "A Bader charge is not an oxidation state: in a salt it's usually smaller, and in an alloy it also counts how the atoms share the space.", "Our own script averages the atoms' charges, and gives any maximum of the density on a bond between two like atoms of a non-metal or metalloid to those atoms.", "Electrons between the atoms, as in an electride, count as an atom's unless the density has a maximum there.", "The remaining notes are on the crystal's structure and ground state.", "Without a U, r²SCAN+rVV10 can turn an insulating sulfide or selenide with moments into a metal, as r²SCAN did GaV₄S₈ in our tests, though most such metals had no gap in HSE06 either.", "r²SCAN+rVV10 can give a metal moments that are too large, or that the real one lacks, and can choose the wrong order."], "caution": "The crystal's structure or ground state is in some doubt; see the notes after the results.", "values": {"mean_charges_e": {"V": 1.39, "Se": -0.46}, "charges_of_unlike_sites_e": {"V1": 1.38, "V2": 1.43, "V3": 1.37, "Se1": -0.61, "Se2": -0.64, "Se3": -0.62, "Se4": -0.29, "Se5": -0.34, "Se6": -0.49, "Se7": -0.26, "Se8": -0.53, "Se9": -0.4}, "mean_basin_volumes_Å3": {"V": 9.5, "Se": 23.7}}, "structure": {"cell": {"a": 9.854, "b": 3.375, "c": 15.349, "beta": 108.36}, "sites": [["V", "2e", 0.1507, 0.25, 0.1167], ["V", "2e", 0.1792, 0.25, 0.7919], ["V", "2e", 0.7968, 0.25, 0.4635], ["Se", "2e", 0.023, 0.25, 0.2442], ["Se", "2e", 0.0553, 0.25, 0.5902], ["Se", "2e", 0.0542, 0.25, 0.9341], ["Se", "2e", 0.2504, 0.25, 0.425], ["Se", "2e", 0.4079, 0.25, 0.5756], ["Se", "2e", 0.6737, 0.25, 0.0968], ["Se", "2e", 0.6741, 0.25, 0.9138], ["Se", "2e", 0.6924, 0.25, 0.28], ["Se", "2e", 0.7026, 0.25, 0.7655]], "relaxed_in": "r²SCAN+rVV10", "starting_structure": "a guess, made by putting other elements into another crystal's structure, and relaxing or resizing it with learned potentials"}, "ground_state": {"method": "r²SCAN+rVV10", "program": "our DFT code", "energy_above_hull_meV_per_atom": 66, "magnetic_order": "antiferromagnetic"}, "notes_on_the_results": {"notes": ["The remaining notes are on the crystal's structure and ground state.", "Another structure of this formula, one built by analogy with a form of TaSe₃, in space group P2_1/m too but with its atoms arranged differently, lies 18 meV per atom below the crystal.", "In its magnetic order, a distortion shifts atoms by up to 0.01 Å, which is averaged out in the structure that is given."]}, "run_times": {"this_property": ["Our DFT code, r²SCAN+rVV10 single point with Bader charges (48 atoms, 120 k-points, spin-polarised): 12 min on 32 vCPUs (AMD EPYC)."]}}